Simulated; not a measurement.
{"material": "R-3m Bi₂GeTe₄(0001) on P-3m1 Ag₂BaS₂(0001)", "family": "junctions of semiconductors and insulators", "design": {"substrate": "Ag2BaS2", "film": "Bi2GeTe4", "fit": 1}, "method": "One abrupt interface between two stoichiometric slabs in vacuum, at 0 K, with the film strained to the substrate. Indices are on the axes of each space group's standard setting. Each crystal was relaxed beforehand in r²SCAN+rVV10 in VASP. The learned potential PET-MAD ranked its faces and endings, and with D3 chose the arrangement, and but for magnetic metals and some other magnets set the film's thinning and inner displacements and each slab's far face, which DFT holds as they are. r²SCAN+rVV10 in our DFT code (PAW, 480 eV, dipole correction) relaxed up to 6 Å on each side of the interface, and the same atoms of each slab alone, for up to three pairs of endings. The values are those of the pair with the highest work of separation less the cost of its two cuts, which is the potential's less what the bare slabs gain in DFT. Band edges are those of the unstrained bulk crystals in HSE06, plus any spin–orbit shift, lined up by the atoms' potentials in each slab's middle, and followed to the interface along any field there. The spin–orbit shifts of Bi₂GeTe₄ are HSE06's own, on that build. They're how far the whole zone's edges move, against the mean potential, when the coupling is turned on. The spin–orbit shifts of Ag₂BaS₂ are from r²SCAN in VASP.", "check_against_measurements": {"summary": "The valence offsets were compared with published measurements on 103 pairs, whatever face was measured, and the conduction offsets on 40, many of them derived from measured gaps. They were 0.91 and 0.93 eV off (root mean square). Half of the valence offsets were within 0.38 eV, but 19 missed by over 1 eV, and the worst by 3.9 eV. Sorted afterwards, those with a face that is said to be made neutral by a partly filled plane, or with a warning of a field, did no better than predicting no change, and those with a gap of over 6 eV were about 1.2 eV off. The work and the dipole are unchecked. About a fifth of the library was added after this comparison: most of its magnets, ordered alloys and semimetals, every crystal of over 24 atoms, and those with Pr, Nd or a noble gas.", "properties": {"valence offset": {"bar": "missed, with a mean error in a change of 0.92 eV, against a bar of 0.35 and 1.76 for predicting no change", "least_change_taken_as_resolved": "0.95 eV"}, "conduction offset": {"bar": "missed, with a mean error in a change of 0.70 eV, against a bar of 0.35 and 1.42 for predicting no change", "least_change_taken_as_resolved": "0.95 eV"}}}, "known_limit": "Our DFT code often warns that a k-mesh, which is shifted off Γ, lacks the crystal's symmetry. For 107 bulk crystals with that warning, the HSE06 gaps were within 0.1 eV of VASP's. Its effect on the slabs is untested.", "warnings": ["Nothing tests how far the two crystals would react in time, or whether this interface could be grown. Other faces, endings or oxygen contents can give very different values."], "caution": "Some of these results are doubtful; see the notes after them.", "substrate": {"formula": "Ag2BaS2", "space_group": "P-3m1", "lattice_lengths_A": [4.353, 4.353, 7.203], "face": "(0001)", "cells_in_the_ending": 1, "outer_planes_before_relaxing": "Ag, S at 0.9 Å, Ba at 2.7 Å", "on_the_relaxed_bare_face": "each element's outermost atom lies at a depth of 0.0 Å for Ag, 0.5 Å for S and 2.4 Å for Ba", "hse06_gap_eV": 1.99, "r2scan_rvv10_gap_without_spin_orbit_coupling_eV": 1.36, "spin_orbit_coupling_included": true, "bare_ionisation_energy_eV": 5.6, "bare_electron_affinity_eV": 3.61}, "film": {"formula": "Bi2GeTe4", "space_group": "R-3m", "lattice_lengths_A": [4.333, 4.333, 42.277], "face": "(0001)", "cells_in_the_ending": 1, "outer_planes_before_relaxing": "Te, Bi at 1.7 Å", "on_the_relaxed_bare_face": "each element's outermost atom lies at a depth of 0.0 Å for Te, 1.7 Å for Bi and 5.5 Å for Ge", "note": "The lattice lengths are the unstrained crystal's, and the bare levels the strained film's.", "hse06_gap_eV": 0.11, "r2scan_rvv10_gap_without_spin_orbit_coupling_eV": 0.88, "spin_orbit_coupling_included": true, "bare_ionisation_energy_eV": 5.16, "bare_electron_affinity_eV": 5.05}, "fit": "1 cell of Bi₂GeTe₄(0001) on 1 of Ag₂BaS₂(0001), with [11-20] along [11-20], in 16.4 Å² and 34 atoms; the film is strained by +0.5% and +0.5% in the plane and +0.1% along its normal", "values": {"valence_offset_eV": -0.04, "conduction_offset_eV": -1.92, "work_of_separation_J_per_m2": 0.52, "shortest_distance_across_A": 2.85, "interface_dipole_eV": -0.48, "alignment": "between types I and II, as the two valence edges are nearly level"}, "standard_errors": {}, "definitions": {"valence_offset_eV": "The film's valence edge less the substrate's.", "conduction_offset_eV": "The film's conduction edge less the substrate's.", "work_of_separation_J_per_m2": "The energy to part the interface into two relaxed slabs, with the film still strained.", "shortest_distance_across_A": "The shortest distance between an atom of the substrate and one of the film.", "interface_dipole_eV": "How far joining raises the film's levels against the substrate's, from where a common vacuum level puts them."}, "search": ["the learned potential PET-MAD, with D3's dispersion, relaxed 32 placings, and has a work of separation of 0.61 J/m² for this one", "Ag₂BaS₂ ends, before relaxing and in one cell of its face, in Ag, S at 0.9 Å, Ba at 2.7 Å", "Bi₂GeTe₄ ends, before relaxing and in one cell of its face, in Te, Bi at 1.7 Å"], "other_endings": [], "bonding": "shortest distance across 2.85 Å (Te–Ag, the film's atom first); contacts within 1.17 times their covalent radii and 0.7 Å of both atoms' shortest: Te–Ag 6.1 per nm² at 2.85 Å", "structure": {"cell_A": [[4.353, 0.0, 0.0], [-2.176, 3.769, 0.0], [0.0, 0.0, 69.12]], "symbols": "Ag S Ba S Ag Ag S Ba S Ag Ag S Ba S Ag Ag S Ba S Ag Te Bi Te Ge Te Bi Te Te Bi Te Ge Te Bi Te", "substrate_atoms": 20, "positions_from_the_learned_potential_A": [[2.18, 1.26, 7.32], [0.0, 2.51, 7.79], [0.0, 0.0, 9.72], [2.18, 1.26, 11.56], [0.0, 2.51, 12.44], [2.18, 1.26, 14.22], [0.0, 2.51, 15.09], [0.0, 0.0, 16.94], [2.18, 1.26, 18.78], [0.0, 2.51, 19.65], [2.18, 1.26, 21.43], [0.0, 2.51, 22.3], [0.0, 0.0, 24.14], [2.18, 1.26, 25.98], [0.0, 2.51, 26.85], [2.18, 1.26, 28.63], [0.01, 2.51, 29.49], [0.01, 0.0, 31.38], [2.18, 1.26, 33.21], [0.01, 2.52, 33.91], [0.08, 0.06, 61.8], [0.08, 2.57, 60.07], [2.25, 1.31, 57.97], [0.08, 0.05, 56.33], [0.08, 2.57, 54.68], [2.25, 1.31, 52.59], [0.08, 0.05, 50.85], [0.08, 2.57, 47.7], [2.25, 1.31, 45.96], [0.08, 0.05, 43.87], [0.08, 2.57, 42.22], [2.25, 1.31, 40.57], [0.09, 0.06, 38.49], [0.08, 2.57, 36.77]], "relaxed_positions_A": [[2.18, 1.26, 7.32], [0.0, 2.51, 7.79], [0.0, 0.0, 9.72], [2.18, 1.26, 11.56], [0.0, 2.51, 12.44], [2.18, 1.26, 14.22], [0.0, 2.51, 15.09], [0.0, 0.0, 16.94], [2.18, 1.26, 18.78], [0.0, 2.51, 19.65], [2.18, 1.26, 21.43], [0.0, 2.51, 22.3], [0.0, 0.0, 24.14], [2.18, 1.26, 25.98], [0.0, 2.51, 26.85], [2.18, 1.26, 28.63], [0.0, 2.51, 29.5], [0.01, 0.0, 31.35], [2.18, 1.26, 33.25], [0.01, 2.51, 33.88], [0.07, 0.06, 61.78], [0.07, 2.57, 60.05], [2.24, 1.32, 57.94], [0.07, 0.06, 56.31], [0.06, 2.57, 54.66], [2.24, 1.31, 52.57], [0.06, 0.06, 50.83], [0.07, 2.57, 47.67], [2.24, 1.31, 45.93], [0.07, 0.06, 43.84], [0.07, 2.57, 42.19], [2.26, 1.3, 40.55], [0.07, 0.06, 38.47], [0.08, 2.56, 36.73]], "largest_force_eV_per_A": 0.026}, "notes_on_the_results": {"warnings": ["Spin–orbit coupling may close or invert Bi₂GeTe₄'s gap, so its edges may be out by a few tenths of an eV.", "The comparison with measurements had no search of the whole zone, and took every spin–orbit shift from r²SCAN, so it doesn't test how the edges of Bi₂GeTe₄ are found here."]}, "run_times": ["structure search with the learned potential PET-MAD and D3 (34 atoms): 60 s on 16 vCPUs (AMD EPYC).", "r²SCAN+rVV10 potentials and edges of a bulk crystal in our DFT code, 2 runs (5 to 7 atoms): 6 to 7 s each on 16 vCPUs (AMD EPYC).", "HSE06 band edges of a bulk crystal in our DFT code, 2 runs (5 to 7 atoms): 7 to 14 s each on 16 vCPUs (AMD EPYC).", "r²SCAN+rVV10 relaxation of a slab in our DFT code, 3 runs (14 to 34 atoms): 15 to 69 s each on 16 vCPUs (AMD EPYC, Intel Xeon).", "r²SCAN+rVV10 single point of a slab in our DFT code, 3 runs (14 to 34 atoms): 11 to 117 s each on 16 vCPUs (AMD EPYC, Intel Xeon).", "HSE06 band edges of Ag₂BaS₂, at listed points and over the zone, in our DFT code (5 atoms): 13 s on 16 vCPUs (Intel Xeon).", "HSE06 band edges of Bi₂GeTe₄, at listed points and over the zone, in our DFT code (7 atoms): 21 s on 16 vCPUs (Intel Xeon).", "HSE06 band edges of Bi₂GeTe₄ over the zone, without and with spin–orbit coupling, each started from r²SCAN, in our DFT code (7 atoms): 93 s on 16 vCPUs (Intel Xeon)."]}